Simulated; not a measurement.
{"property": "ideal tensile strength", "host": "WS2", "host_structure": "2H", "load": "tension along [2 -1 -1 0]", "series": ["Ideal strengths of 2H-WS2", "The ideal strength of 2H crystals in tension along [2 -1 -1 0]"], "definition": "The crystal is stretched along [2 -1 -1 0], which is z, with its atoms and the other five stresses relaxed. The x axis is along [0 0 0 1]. The ideal strength is the first peak of the true stress against the engineering strain, along a path that keeps the cell's periodicity and the symmetry that the load leaves. It is an upper bound for a crystal with no defects, and real ones usually fail far below it.", "method": "r²SCAN+rVV10, rev-vdW-DF2 and optB88-vdW each relaxed the crystal and followed its own path, in VASP 6.6.1 (a patched build), in a cell of 6 atoms with 1,024 k-points and Gaussian smearing of 0.1 eV. All values are from plane waves to 600 eV and the PAW datasets W_sv_GW and S_h. Stresses were corrected for the basis's Pulay stress. An optimiser of ours relaxed whatever the load's symmetry leaves free, until what was left should change the stress by about 1% or 0.02 GPa, though a point, even the peak, can be some 6% high where the crystal is about to give way. The highest point was then nudged, within that symmetry, and relaxed again more tightly. A fall of under 2% or 0.03 GPa isn't counted as a peak. The peak is the highest calculated point, so its strain can be off by half a step, and its stress can be about 2% low. HSE06 is a single point at r²SCAN+rVV10's peak, on 72 k-points. Its stress is the slope of its energy along that path, with r²SCAN+rVV10's change to the finer mesh added, so it only estimates its own peak. It has no dispersion. The runs had no spin, and at the highest stress a start from parallel moments found no lower state. r²SCAN+rVV10's path was tested near its highest stress, and further back if it was unstable there. The test took the phonons by finite displacements (Phonopy), at the 4 wavevectors of a supercell of 24 atoms with 64 k-points, and long waves in every direction from the elastic constants under that stress. It misses instabilities at other wavevectors, and any that has healed by that strain. Wavevectors are in the conventional cell's reciprocal vectors. Gaps are those on the k-mesh. There is no spin–orbit coupling, zero-point motion or temperature.", "known_errors": "On the cases calculated so far, the main method missed its check against published measurements, most of them taken from abstracts or at second hand: the limit in tension should be at least the strength of the best whiskers, nanowires and sheets, and was 2.4 times that at the median of 31 axes. But it was over 10% below in 5, mostly fcc metals along [1 1 0], whose measurements are themselves doubtful. Over all, the order was right in 84% of the pairs whose measurements differ by over 30%. In a sample of cases, a finer k-mesh with less smearing moved most peaks by under 1%, but several metals' by up to 7%. Where a curve pauses, the mesh can also decide whether that pause counts as the first peak, and so change the value severalfold. Single points in a second code, our DFT code, on the same structures gave most peak stresses within 2%, and all over 1 GPa within 6%. Where PBEsol's peak was estimated in the same way as HSE06's, as a test, it missed that functional's own by 1% at the median, but by over 10% in a few cases. ", "doubts": ["Some of these results are doubtful; see the notes after them."], "peak_stress_GPa": {"r2SCAN+rVV10": 21.5, "rev-vdW-DF2": 19.4, "optB88-vdW": 19.4, "HSE06": 22.4}, "agreement": "The methods span 3 GPa, or 15% of their mean size.", "strain_at_the_peak_percent": {"r2SCAN+rVV10": 22.5, "rev-vdW-DF2": 21.2, "optB88-vdW": 22.5}, "how_the_path_ends": {"r2SCAN+rVV10, rev-vdW-DF2 and optB88-vdW": "The stress passes through a smooth peak."}, "earlier_instability": "In r²SCAN+rVV10 no tested phonon or long wave is clearly unstable at a strain of 17.8%, where the stress is 97% of its highest.", "peak_stress_over_modulus_under_this_load_r2SCAN+rVV10": 0.089, "unstrained_crystal": {"space_group": "P6_3/mmc (194)", "conventional_cell_to_which_the_indices_refer": {"r2SCAN+rVV10": {"a_ang": 3.17, "c_ang": 12.481, "gamma": 120.0}, "rev-vdW-DF2": {"a_ang": 3.171, "c_ang": 12.43, "gamma": 120.0}, "optB88-vdW": {"a_ang": 3.194, "c_ang": 12.537, "gamma": 120.0}}, "modulus_under_this_load_from_the_elastic_constants_r2SCAN+rVV10_GPa": 242, "the_same_from_a_parabola_through_the_path's_first_three_points_r2SCAN+rVV10_GPa": 241, "structure_r2SCAN+rVV10": {"cell_ang": [[0.0, 0.0, 3.17], [0.0, -2.746, -1.585], [12.481, 0.0, 0.0]], "atoms_ang": ["W 3.120 -1.830 0.000", "W 9.361 -0.915 1.585", "S 7.799 -1.830 0.000", "S 1.559 -0.915 1.585", "S 4.682 -0.915 1.585", "S 10.923 -1.830 0.000"]}}, "path_r2SCAN+rVV10": {"columns": ["strain_percent", "stress_GPa", "energy_meV_per_atom", "volume_change_percent", "strain_along_x_percent", "strain_along_y_percent", "the_W–S_bond_that_stretches_most_ang", "space_between_layers_ang", "gap_eV"], "rows": ["0.0 | 0.0 | 0.0 | 0.0 | 0.0 | 0.0 | 2.406 | 3.117 | 1.15", "1.0 | 2.32 | 1.3 | 0.6 | -0.1 | -0.2 | 2.412 | 3.117 | 1.14", "2.5 | 5.48 | 7.9 | 1.5 | -0.4 | -0.6 | 2.42 | 3.116 | 1.11", "5.0 | 9.93 | 29.6 | 2.9 | -0.8 | -1.2 | 2.434 | 3.109 | 0.87", "7.5 | 13.6 | 62.2 | 4.1 | -1.3 | -1.9 | 2.45 | 3.1 | 0.66", "10.0 | 16.4 | 103.1 | 5.2 | -1.7 | -2.7 | 2.465 | 3.089 | 0.5", "12.5 | 18.6 | 150.1 | 6.1 | -2.2 | -3.6 | 2.48 | 3.08 | 0.38", "15.0 | 20.1 | 201.1 | 6.9 | -2.6 | -4.6 | 2.495 | 3.072 | 0.26", "15.3 | 20.2 | 207.5 | 6.7 | -2.9 | -4.7 | 2.496 | 3.056 | 0.23", "15.6 | 20.3 | 214.1 | 6.7 | -3.0 | -4.8 | 2.498 | 3.053 | 0.21", "15.9 | 20.4 | 220.6 | 6.6 | -3.1 | -5.0 | 2.5 | 3.048 | 0.19", "16.2 | 20.2 | 226.7 | 5.6 | -4.2 | -5.2 | 2.5 | 2.988 | 0.0", "16.6 | 20.5 | 233.4 | 5.8 | -4.2 | -5.2 | 2.503 | 2.987 | 0.0", "16.9 | 20.6 | 240.0 | 5.2 | -4.8 | -5.5 | 2.504 | 2.954 | 0.0", "17.2 | 20.6 | 246.5 | 5.5 | -4.6 | -5.7 | 2.505 | 2.971 | 0.0", "17.5 | 20.5 | 253.1 | 5.0 | -5.0 | -5.9 | 2.505 | 2.948 | 0.0", "17.8 | 20.8 | 259.6 | 5.4 | -4.9 | -5.9 | 2.509 | 2.957 | 0.0", "18.1 | 21.0 | 266.1 | 5.5 | -4.9 | -6.1 | 2.511 | 2.956 | 0.0", "18.8 | 21.3 | 279.6 | 5.7 | -4.9 | -6.3 | 2.515 | 2.959 | 0.0", "19.4 | 21.3 | 292.9 | 5.7 | -5.0 | -6.8 | 2.518 | 2.957 | 0.0", "20.0 | 21.1 | 306.2 | 5.3 | -5.4 | -7.3 | 2.519 | 2.942 | 0.0", "22.5 | 21.5 | 359.0 | 5.1 | -5.9 | -8.8 | 2.534 | 2.923 | 0.0", "25.0 | 21.1 | 410.1 | 4.5 | -6.2 | -10.8 | 2.546 | 2.92 | 0.0"]}, "tests_of_stability_r2SCAN+rVV10": {"columns": ["strain_percent", "lowest_phonon", "stiffness_of_the_softest_long_wave_GPa"], "rows": ["17.8 | 0.50 THz at Γ | 5.9"]}, "path_rev-vdW-DF2_strain_percent_and_stress_GPa": "0.0 -0.01; 1.0 2.2; 2.5 5.19; 5.0 9.34; 7.5 12.7; 10.0 15.2; 12.5 17.1; 15.0 18.4; 15.3 18.4; 15.6 18.1; 15.9 18.5; 16.2 18.4; 17.5 18.7; 20.0 19.3; 21.2 19.4; 22.5 19.3; 25.0 18.6", "path_optB88-vdW_strain_percent_and_stress_GPa": "0.0 0.0; 1.0 2.11; 2.5 4.94; 5.0 8.96; 7.5 12.1; 10.0 14.6; 12.5 16.5; 15.0 17.8; 15.3 17.7; 15.6 17.8; 16.2 18.1; 16.9 18.3; 17.5 18.3; 20.0 19.1; 22.5 19.4; 25.0 19.1; 27.5 17.4", "at_the_highest_stress_r2SCAN+rVV10": {"space_group": "Cmcm (63)", "stresses_xx_yy_zz_yz_xz_xy_GPa_tension_positive": [-0.04, -0.01, 21.5, 0.0, 0.0, 0.0], "bonds_in_the_cell_with_their_lengths_unstrained_and_here_ang": ["8 W–S: 2.41 to 2.53", "4 W–S: 2.41 to 2.34"], "structure": {"cell_ang": [[0.0, 0.0, 3.884], [0.0, -2.504, -1.942], [11.739, 0.0, 0.0]], "atoms_ang": ["W 2.935 -2.103 0.000", "W 8.804 -0.400 1.942", "S 7.331 -1.092 0.000", "S 1.461 -1.411 1.942", "S 4.408 -1.411 1.942", "S 10.278 -1.092 0.000"]}}, "gaps_there_on_HSE06's_mesh_eV": {"HSE06": 0.46, "r2SCAN+rVV10": 0.14}, "notes_on_the_results": {"doubts": ["In r²SCAN+rVV10 the structure changes abruptly, or the stress dips, just past 15.0% strain and 20.1 GPa, so its highest stress may be another form's.", "In rev-vdW-DF2 the structure changes abruptly, or the stress dips, just past 15.0% strain and 18.4 GPa, so its highest stress may be another form's.", "In optB88-vdW the structure changes abruptly, or the stress dips, just past 15.0% strain and 17.8 GPa, so its highest stress may be another form's."]}, "run_times": ["r²SCAN+rVV10 relaxation of the crystal, in VASP (6 atoms): 922 s on 16 vCPUs (AMD EPYC).", "r²SCAN+rVV10 relaxations along the path, in VASP, 7 runs (6 atoms): 1,169 to 2,426 s each on 16 vCPUs (AMD EPYC, Intel Xeon).", "r²SCAN+rVV10 single point at the peak, and a trial of moments, in VASP (6 atoms): 906 s on 16 vCPUs (Intel Xeon).", "HSE06 single point at the peak, in VASP (6 atoms): 963 s on 32 vCPUs (Intel Xeon).", "r²SCAN+rVV10 single point at the peak, in VASP (6 atoms): 78 s on 16 vCPUs (AMD EPYC).", "r²SCAN+rVV10 phonons and stiffness of the unstrained crystal, in VASP (24 atoms): 1,774 s on 32 vCPUs (Intel Xeon).", "r²SCAN+rVV10 phonons and stiffness of the strained crystal, in VASP (24 atoms): 2,811 s on 32 vCPUs (AMD EPYC).", "rev-vdW-DF2 relaxation of the crystal, in VASP (6 atoms): 367 s on 16 vCPUs (AMD EPYC).", "rev-vdW-DF2 relaxations along the path, in VASP, 4 runs (6 atoms): 361 to 1,648 s each on 16 vCPUs (AMD EPYC).", "optB88-vdW relaxation of the crystal, in VASP (6 atoms): 239 s on 16 vCPUs (AMD EPYC).", "optB88-vdW relaxations along the path, in VASP, 3 runs (6 atoms): 1,558 to 1,953 s each on 16 vCPUs (AMD EPYC)."]}